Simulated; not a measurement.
{"formula": "SrSc2Ni3", "space_group": "P4/mmm", "property": "Bader charges", "method": {"name": "r²SCAN, with Bader's analysis of the density", "program": "our DFT code", "known_error": "In our tests on over 100 crystals, our DFT code's and VASP's mean charges of an element differed by 0.01 e in the median, and by about 0.3 e at most, in perchlorates, where our DFT code's match a calculation with all the electrons."}, "notes": ["Sites are numbered by element in the order of the structure's list, and are given only where an element's atoms differ by 0.05 e or more.", "A Bader charge is not an oxidation state: in a salt it's usually smaller, and in an alloy it also counts how the atoms share the space.", "Our own script averages the atoms' charges, and gives any maximum of the density on a bond between two like atoms of a non-metal or metalloid to those atoms.", "Electrons between the atoms, as in an electride, count as an atom's unless the density has a maximum there."], "structure": {"cell": {"a": 3.262, "c": 10.086}, "sites": [["Sr", "1a", 0, 0, 0], ["Sc", "2g", 0, 0, 0.3467], ["Ni", "1d", 0.5, 0.5, 0.5], ["Ni", "2h", 0.5, 0.5, 0.2222]], "relaxed_in": "r²SCAN", "starting_structure": "a guess, made by putting other elements into a known structure and scaling its cell"}, "values": {"mean_charges_e": {"Sr": 1.15, "Sc": 1.47, "Ni": -1.36}, "charges_of_unlike_sites_e": {"Ni1": -1.31, "Ni2": -1.39}, "mean_basin_volumes_Å3": {"Sr": 18.9, "Sc": 11.0, "Ni": 22.1}}, "ground_state": {"method": "r²SCAN", "program": "our DFT code", "energy_above_hull_meV_per_atom": 179, "magnetic_order": "none"}, "run_times": {"this_property": ["Our DFT code, r²SCAN single point with Bader charges (6 atoms, 864 k-points): 18 s on 4 vCPUs (AMD EPYC)."]}}